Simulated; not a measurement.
{"series": "Adsorption of the compounds MCp2 on 4H-SiC(0001), with one H on each top Si atom", "what_changes": "the central atom M", "about": "These values are gathered from the members' own records, and the series may have further members that aren't given here. A pair of members is compared in the methods that have both. The methods disagree on it if two put it in opposite orders, each by more than any stated margin, and it's otherwise too close to tell if one is within that margin. Signs are counted likewise. A percentage is null where the mean size is within the margin. Agreement between methods doesn't show that they're right.", "quantities": [{"quantity": "adsorption energy, in eV", "methods_and_checks": ["Plane-wave PAW DFT, with one adsorbate in a periodic slab's cell. A learned potential proposed the poses, r²SCAN+rVV10 relaxed the best, and the other functionals took its lowest structure, which they relaxed again on metals and left as it was elsewhere, so another form may be lower in them. Each value is for the lowest structure found in which the adsorbate stays whole, counted from the clean slab and the free adsorbate, and is negative for binding. A member that reacted in every start, or in effect in its lowest structure, is missing. Reactions weren't searched for and no barrier was calculated, so a member with no remark on a lower product may be only metastable too. Members can also differ in their cell, as each one's coverage shows, and unlike surfaces in their slab's thickness and in how fully they're ended."], "members": [{"member": "MgCp2", "note": "1.0 per nm²; no bond to the surface; its class is unchecked against measurements", "r²SCAN+rVV10": -0.37, "rev-vdW-DF2": -0.35, "RPBE-D3": -0.33, "HSE06-D3": -0.45, "ωB97M-V": -0.47}, {"member": "CoCp2", "note": "1.0 per nm²; no bond to the surface; its class is unchecked against measurements; its own record has a doubt", "r²SCAN+rVV10": -0.38, "rev-vdW-DF2": -0.36, "RPBE-D3": -0.35, "HSE06-D3": -0.45}, {"member": "RuCp2", "note": "1.0 per nm²; no bond to the surface; its class is unchecked against measurements", "r²SCAN+rVV10": -0.37, "rev-vdW-DF2": -0.35, "RPBE-D3": -0.42, "HSE06-D3": -0.51, "ωB97M-V": -0.48}], "agreement": {"margin": 0.05, "all methods": {"on_each_member's_sign": {"agree": 3, "disagree": 0}, "on_each_pair's_order": {"agree": 0, "disagree": 0, "too_close_to_tell": 3}}, "rev-vdW-DF2 against r²SCAN+rVV10": {"on_each_member's_sign": {"agree": 3, "disagree": 0}, "on_each_pair's_order": {"agree": 0, "disagree": 0, "too_close_to_tell": 3}, "mean_difference": 0.02, "mean_absolute_difference_as_percent_of_the_mean_size": 5.4, "mean_absolute_difference_in_changes_between_members_as_percent_of_their_mean_size": null}, "RPBE-D3 against r²SCAN+rVV10": {"on_each_member's_sign": {"agree": 3, "disagree": 0}, "on_each_pair's_order": {"agree": 0, "disagree": 0, "too_close_to_tell": 3}, "mean_difference": 0.00667, "mean_absolute_difference_as_percent_of_the_mean_size": 10.7, "mean_absolute_difference_in_changes_between_members_as_percent_of_their_mean_size": null}, "HSE06-D3 against r²SCAN+rVV10": {"on_each_member's_sign": {"agree": 3, "disagree": 0}, "on_each_pair's_order": {"agree": 0, "disagree": 0, "too_close_to_tell": 3}, "mean_difference": -0.0967, "mean_absolute_difference_as_percent_of_the_mean_size": 25.9, "mean_absolute_difference_in_changes_between_members_as_percent_of_their_mean_size": null}, "ωB97M-V against r²SCAN+rVV10": {"on_each_member's_sign": {"agree": 2, "disagree": 0}, "on_each_pair's_order": {"agree": 0, "disagree": 0, "too_close_to_tell": 1}, "mean_difference": -0.105, "mean_absolute_difference_as_percent_of_the_mean_size": 28.4, "mean_absolute_difference_in_changes_between_members_as_percent_of_their_mean_size": null}}}]}